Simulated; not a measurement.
{"formula": "K5NbO5", "space_group": "C2/c", "property": "orbital make-up of the electronic states", "method": {"name": "r²SCAN, with Löwdin's projections of the states", "program": "our DFT code", "known_error": "In our tests on 61 crystals, our DFT code and VASP agreed within 0.05 eV on a centre and 1 point on a share nine times in ten, but another choice of orbitals often changes a share by 10 to 60% of itself, and typically moves a centre by 0.1 eV, or by 0.3 for an early metal's d and 0.7 for a metal's p."}, "notes": ["Our DFT code projects the states on free atoms' orbitals, made orthogonal by Löwdin's method, and our own script averages over energy, so counts and shares are approximate.", "A shell's centre is the mean energy of the middle 80% of its filled states, over all its element's atoms, and its marks are the means around their 10% and 90% points. Its count includes its share of the bonds, so a formally empty shell has one too.", "What a shell has below the lowest energy that is counted, as in the 2s bands of N, O and F, is left out, so its count can be short.", "Energies are from the valence-band top, and states are counted down to −12 eV, or −17 for K 3p. A shell may have gaps between its marks, so its centre is a mean and needn't be a level. Weight in a distant band can pull a mark far out, and the centre too.", "The shares of the highest filled and the lowest empty state are means over any states that are degenerate with them. Those within 0.3 eV can differ, since a flatter band nearby can outweigh that state.", "The remaining notes are on the crystal's structure and ground state.", "In a wide-gap oxide of Ti, V, Nb, Ta, Mo or W, the gap in r²SCAN is typically 0 to 15% below the measured edge of absorption, by our tests."], "caution": "Some of these results are doubtful; see the notes after them.", "structure": {"cell": {"a": 6.88, "b": 11.464, "c": 10.866, "beta": 108.07}, "sites": [["K", "4e", 0, 0.0647, 0.25], ["K", "8f", 0.1074, 0.1383, 0.5436], ["K", "8f", 0.1273, 0.4044, 0.0947], ["Nb", "4e", 0, 0.6518, 0.25], ["O", "4e", 0, 0.8193, 0.25], ["O", "8f", 0.154, 0.351, 0.6201], ["O", "8f", 0.218, 0.433, 0.8713]], "relaxed_in": "r²SCAN", "starting_structure": "a guess, made by putting other elements into another crystal's structure, and relaxing or resizing it with learned potentials"}, "values": {"filled_shells": {"K 3p": {"electrons_per_atom": 6.0, "centre_eV": -12.71, "lower_mark_eV": -13.2, "upper_mark_eV": -12.2}, "Nb 4d": {"electrons_per_atom": 2.7, "centre_eV": -2.71, "lower_mark_eV": -2.9, "upper_mark_eV": -2.4}, "O 2p": {"electrons_per_atom": 5.1, "centre_eV": -1.32, "lower_mark_eV": -2.8, "upper_mark_eV": -0.1}}, "shares_within_0.3_eV_of_the_valence_band_top_percent": {"O 2p": 95, "the rest": 4}, "shares_within_0.3_eV_of_the_conduction_band_bottom_percent": {"O 2p": 3, "Nb 4d": 1, "the rest": 96}, "shares_of_the_highest_filled_state_percent": {"O 2p": 96, "the rest": 3}, "shares_of_the_lowest_empty_state_percent": {"O 2p": 1, "Nb 4d": 1, "the rest": 98}}, "ground_state": {"method": "r²SCAN", "program": "our DFT code", "energy_above_hull_meV_per_atom": 0, "magnetic_order": "none"}, "notes_on_the_results": {"notes": ["The highest energy at which K 3p holds most of the states is −12.06 eV, and the next band begins 9.05 eV above that.", "The rest of the states lies in shells that aren't named, such as most elements' outer s, or in no orbital, as between the atoms. At the conduction-band bottom it is so large that the named shells are a poor description. Most metals' empty p shells aren't projected on, so their neighbours' counts and shares take in part of that weight."]}, "run_times": {"this_property": ["Our DFT code, r²SCAN single point with density of states (22 atoms, 75 k-points, 600-point k-mesh for the density of states): 1.7 min on 16 vCPUs (Intel Xeon)."]}}